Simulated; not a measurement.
{"film": "amorphous In–Ga oxide (In:Ga = 2:1)", "defect": "one H in an oxygen vacancy", "series": "Single H atoms in oxygen vacancies in amorphous In–Ga oxide (In:Ga = 2:1), from site to site", "method": "Plane-wave PAW DFT in our DFT code, at the one k-point (¼, ¼, ¼) and at the film's own fixed lattice. r²SCAN found the structures, with the middle of a smooth cutoff at 330 eV in the searches and then at 540 eV. HSE06, DD-PBE0 and HISS are single points at those structures, at 510 eV. DD-PBE0 has 1/ε∞ = 0.259 of exact exchange, by the film's calculated ε∞, and HISS is a double range-separated hybrid. An even number of electrons was relaxed without spin, and then tested for a lower magnetic state in r²SCAN, but in the hybrids only at saddles with a narrow gap. \"HSE06, relaxed\" is no single point, but has each structure converged again in HSE06. At each charge DFT relaxed starting structures about the site, and for a full shell that stayed there a learned potential proposed more. The lowest form at the site was taken, which needn't be the lowest in the cell. Where hops were searched, it then settled, step by step, into any lower minimum that it reaches with its electrons kept, either over less than 0.2 eV or, if that minimum is no hop away, by a way no higher than its lowest hop. Values are for the settled form unless they say otherwise. Only forms with the H on metal were searched, and a hydroxyl beside trapped electrons may lie lower. Further electrons count as the defect's if a metal within 4.2 Å of the H has a good share of them, so their trap may be a new bond beside it. Some starts at −1 moved metals or an O by 1 to 3 Å to make room for one, and how fast such a form arises is unknown. The learned potential followed up only the first round of those starts, and only where that gave a new or lower form. A hop moves an O or H by over 1.5 Å to another site, or changes what an H is bonded to. It keeps any trapped electrons at every minimum and saddle on its way, and in r²SCAN has a barrier back of at least 0.15 eV. Its barrier is r²SCAN's highest saddle over the start, with no zero-point energy or correction for images. Where it has several, those within 0.1 eV of that one were tested too, and some lower ones, as where its prefactor is large. Its rate adds the waiting time over any of them that lengthens the wait by a quarter or more in some method. An untested one may still be the slowest. A rate is along that one way, and counts no time in any minimum but the start. A hop's end may fall further. A single hop may be undone, so these aren't the activation energies of diffusion. Climbing-image nudged elastic bands (NEBs) ran towards the likeliest neighbouring minima. A saddle was sought at each hump, and any that converged was relaxed down both sides, until saddles, or NEBs with no hump, joined the two ends, or a few rounds had run. The lowest hops found are given, with each sort of end in turn. Rates are from harmonic transition-state theory with quantum modes and no thermal expansion, times Skodje and Truhlar's tunnelling factor for a parabolic barrier. A prefactor is one saddle's rate divided by exp(−barrier/kT), so it includes the zero-point energy, which the barrier leaves out. Every method's rate has r²SCAN's prefactor, in which any other mode within 15 cm⁻¹ of zero counts as 15. The modes are the whole cell's, at the lower cutoff. Structures and charges are r²SCAN's. In, Ga and Zn count as bonded to O within 2.65, 2.35 and 2.5 Å, and to H within 2.45, 2.2 and 2.25. A bond to O is broken or made if it passes that by 0.15 Å on both sides. Coordinates are in Å from the O, the vacant site, the H or the middle of two H.", "film's_making": "The film is modelled by 8 cubic, periodic and stoichiometric cells of 180 atoms, with no surface and no hydrogen of their own. A learned potential cooled each from a melt, at 10 K/ps from 1,900 to 700 K, at no pressure. r²SCAN relaxed the cells to zero pressure, though a cube keeps a shear stress of about 1 GPa, and aged them: it put a vacancy (neutral, and +2) or a proton at each O, or a hydride beside each metal atom, relaxed, undid that and relaxed again, and kept any form that was over 0.04 eV lower with no O–O or metal–metal bond. A wider search can still find lower ones. A sputtered or ALD film isn't made so, and its structure may differ.", "known_errors": "At 34 sites r²SCAN's search was repeated with twice the effort and another seed. Of their 50 lowest barriers, 37 stayed within 0.05 eV. The rest moved by a median of 24%, and three several-fold, mostly as the defect began in another form. At the full cutoff and with opposite finite differences, 12 hops' r²SCAN prefactors moved by 0.08 of a decade (root mean square; 20%), but the harmonic approximation itself wasn't tested. Converged again in cells eight times as large, in r²SCAN at the lower cutoff, 61 barriers moved by 0.10 eV (root mean square; 12% of their mean), and most where the defect rearranges the film widely. Nine more had saddles whose filled level lay over r²SCAN's conduction edge or within 0.3 eV of it, and at least four of those ionised. Even with their electrons kept at the defect, the nine fell by 25% on average (17% in HSE06 at those structures), and two by over 75%. At the same structures, 31 r²SCAN barriers differed in VASP by 0.05 eV (root mean square; 6%). Against the RPA at the same structures, 36 barriers of defects with H were on average 12% lower in r²SCAN, and 7 to 8% in HSE06 and DD-PBE0, while HISS's scattered by 12%. For 24 of bare vacancies, the root mean square difference was 5% in HSE06 and DD-PBE0, 10% in r²SCAN and 14% in HISS.", "lab_check": "We found no measured barrier or rate that is known to be this defect's, so these values are unchecked. Models of films' anneals and transistors' drift that were built on like calculations have missed their tests against measurements.", "cell": {"atoms": "In48 Ga24 O108", "side_Å": 13.25, "film's_density_g/cm³": 6.44}, "site": "cell 1, site 159 (In2Ga), an O that was chosen at random, apart from its cell's others", "charges": [{"charge": "+1", "start": {"vacant_O_site_in_the_perfect_film": {"its_metals_(and_how_many_O_each_has)": "Ga at 1.85 Å (4 O), In at 2.02 Å (5 O), In at 2.10 Å (6 O)", "Bader_charge_e": -1.31, "electron's_potential_energy_over_the_mean_at_O_eV": 0.05}, "hydrogen_is": "H on metal", "hydrogen": [{"nearest_O_Å": 2.504, "its_metals": "In at 1.77 Å (4 O), In at 1.97 Å (5 O)", "Bader_charge_e": -0.39}]}, "search": "36 relaxations at neighbouring places, 31 NEBs and 45 saddles", "hops": [{"hop": "from H on metal to a hydroxyl", "saddles_on_the_way": 1, "H_moves_Å": [2.18], "film's_change": {"furthest_move": "In by 0.23 Å"}, "saddle": {"its_unstable_mode_moves_most": "H", "hydrogen": [{"nearest_O_Å": 1.487, "its_metals": "In at 1.92 Å (4 O), In at 2.22 Å (5 O)", "Bader_charge_e": -0.08}], "atoms_within_3.5_Å_of_the_moving_H_xyz": "H 0.00 0.00 0.00; O 0.26 0.92 -1.14; In 0.93 -0.28 1.65; In -1.27 -1.82 0.05; Ga -0.68 2.37 -0.54; Ga 2.10 1.03 -1.22; O 2.79 0.04 0.20; O -1.82 -1.34 -1.95; O -0.43 2.78 1.23; O 0.43 -3.08 -0.09; O -2.47 1.88 -0.56; O -3.23 -1.03 0.41; O -1.00 -2.47 2.17; O -2.49 0.83 2.26; O 1.94 1.38 2.53", "imaginary_wavenumber_cm⁻¹": 1035}, "end": {"hydrogen_is": "a hydroxyl", "hydrogen": [{"nearest_O_Å": 0.971, "next_O_Å": 2.21, "between_those_O_Å": 3.14, "nearest_O's_metals": "Ga at 1.90 Å (4 O), Ga at 1.91 Å (4 O)", "Bader_charge_e": 0.61}], "trapped_electrons": {"of_the_highest_filled_level": "In with 4 O has 26% (and gains 0.70 e), In with 5 O has 13% (and gains 0.37 e)", "closest_of_those_metals": "In–In at 2.92 Å, against 3.42 in the perfect film"}}, "end_over_the_start_eV": {"r²SCAN": -0.39, "HSE06": -0.4, "DD-PBE0": -0.38, "HISS": -0.21, "HSE06, relaxed": -0.41}, "barrier_eV": {"r²SCAN": 0.45, "HSE06": 0.48, "DD-PBE0": 0.5, "HISS": 0.65, "HSE06, relaxed": 0.49}, "barrier's_range_across_methods": {"eV": 0.21, "percent_of_their_mean": 40}, "zero-point_change_eV": -0.08, "rates": {"100 °C": {"prefactor_THz": 71.0, "log10_of_the_rate_per_second": {"r²SCAN": 7.8, "HSE06": 7.3, "DD-PBE0": 7.1, "HISS": 5.0, "HSE06, relaxed": 7.2}, "range_in_decades": 2.8, "H's_rate_over_D's": 2.9}, "250 °C": {"prefactor_THz": 31.0, "log10_of_the_rate_per_second": {"r²SCAN": 9.2, "HSE06": 8.8, "DD-PBE0": 8.7, "HISS": 7.2, "HSE06, relaxed": 8.8}, "range_in_decades": 2.0, "H's_rate_over_D's": 2.0}, "400 °C": {"prefactor_THz": 22.0, "log10_of_the_rate_per_second": {"r²SCAN": 10.0, "HSE06": 9.7, "DD-PBE0": 9.6, "HISS": 8.4, "HSE06, relaxed": 9.7}, "range_in_decades": 1.6, "H's_rate_over_D's": 1.7}}}, {"hop": "from H on metal to a hydroxyl", "saddles_on_the_way": 1, "H_moves_Å": [1.86], "film's_change": {"furthest_move": "O by 0.41 Å"}, "saddle": {"its_unstable_mode_moves_most": "H", "hydrogen": [{"nearest_O_Å": 1.486, "its_metals": "In at 1.95 Å (4 O), In at 2.37 Å (5 O)", "Bader_charge_e": -0.03}], "atoms_within_3.5_Å_of_the_moving_H_xyz": "H 0.00 0.00 0.00; O -1.18 0.57 0.70; In 1.89 -0.41 0.21; In -0.33 -1.97 -1.27; In -0.92 -1.03 2.04; O 0.60 2.65 -0.19; O 1.10 -0.65 2.41; Ga -2.54 0.73 -0.70; O -2.30 -1.18 -0.98; O -0.09 -2.70 0.84; Ga 0.34 2.15 -1.94; O 1.27 0.73 -2.55; O -1.48 1.71 -1.96; In -1.02 2.70 1.22; O 2.92 1.19 1.16", "imaginary_wavenumber_cm⁻¹": 1126}, "end": {"hydrogen_is": "a hydroxyl", "hydrogen": [{"nearest_O_Å": 0.98, "next_O_Å": 2.13, "between_those_O_Å": 2.76, "nearest_O's_metals": "Ga at 2.08 Å (5 O), In at 2.17 Å (5 O), In at 2.23 Å (7 O)", "Bader_charge_e": 0.55}], "trapped_electrons": {"of_the_highest_filled_level": "In with 4 O has 22% (and gains 0.71 e), In with 5 O has 11% (and gains 0.33 e)", "closest_of_those_metals": "In–In at 2.90 Å, against 3.42 in the perfect film"}}, "end_over_the_start_eV": {"r²SCAN": -0.11, "HSE06": -0.1, "DD-PBE0": -0.07, "HISS": 0.19, "HSE06, relaxed": -0.1}, "barrier_eV": {"r²SCAN": 0.79, "HSE06": 0.89, "DD-PBE0": 0.91, "HISS": 1.16, "HSE06, relaxed": 0.89}, "barrier's_range_across_methods": {"eV": 0.37, "percent_of_their_mean": 40}, "zero-point_change_eV": -0.09, "rates": {"100 °C": {"prefactor_THz": 390.0, "log10_of_the_rate_per_second": {"r²SCAN": 3.9, "HSE06": 2.6, "DD-PBE0": 2.3, "HISS": -1.1, "HSE06, relaxed": 2.6}, "range_in_decades": 5.0, "H's_rate_over_D's": 3.2}, "250 °C": {"prefactor_THz": 140.0, "log10_of_the_rate_per_second": {"r²SCAN": 6.5, "HSE06": 5.6, "DD-PBE0": 5.4, "HISS": 3.0, "HSE06, relaxed": 5.6}, "range_in_decades": 3.6, "H's_rate_over_D's": 2.1}, "400 °C": {"prefactor_THz": 93.0, "log10_of_the_rate_per_second": {"r²SCAN": 8.1, "HSE06": 7.3, "DD-PBE0": 7.1, "HISS": 5.3, "HSE06, relaxed": 7.3}, "range_in_decades": 2.8, "H's_rate_over_D's": 1.8}}}, {"hop": "H moves among the metals", "saddles_on_the_way": 1, "H_moves_Å": [2.7], "film's_change": {"furthest_move": "O by 2.13 Å", "move_over_0.5_Å": "4 O, 1 In and 1 Ga", "bonds_broken": "2 In–O and 1 Ga–O", "bonds_made": "3 In–O and 1 Ga–O"}, "saddle": {"its_unstable_mode_moves_most": "H", "hydrogen": [{"nearest_O_Å": 2.16, "its_metals": "Ga at 1.95 Å (4 O), In at 2.32 Å (5 O)", "Bader_charge_e": -0.4}], "atoms_within_3.5_Å_of_the_moving_H_xyz": "H 0.00 0.00 0.00; Ga 0.78 1.68 -0.62; O -0.86 1.94 0.41; In 0.08 0.99 2.10; O -0.64 -2.20 0.44; O 1.93 1.30 0.83; In -2.26 -0.88 0.47; O 1.17 -0.82 2.38; O -0.19 -1.13 -2.56; O 1.64 1.12 -2.13; In 2.77 -0.62 1.02; O 2.29 -1.96 -0.62; O -2.94 -0.28 -1.41; Ga 1.42 -1.96 -2.23", "imaginary_wavenumber_cm⁻¹": 455}, "end": {"hydrogen_is": "H on metal", "hydrogen": [{"nearest_O_Å": 2.349, "its_metals": "Ga at 1.61 Å (3 O), Ga at 2.09 Å (4 O)", "Bader_charge_e": -0.43}]}, "end_over_the_start_eV": {"r²SCAN": 0.75, "HSE06": 0.86, "DD-PBE0": 0.87, "HISS": 1.02, "HSE06, relaxed": 0.87}, "barrier_eV": {"r²SCAN": 2.02, "HSE06": 2.06, "DD-PBE0": 2.09, "HISS": 2.33, "HSE06, relaxed": 2.08}, "barrier's_range_across_methods": {"eV": 0.32, "percent_of_their_mean": 15}, "zero-point_change_eV": -0.09, "rates": {"100 °C": {"prefactor_THz": 270.0, "log10_of_the_rate_per_second": {"r²SCAN": -12.8, "HSE06": -13.4, "DD-PBE0": -13.8, "HISS": -17.1, "HSE06, relaxed": -13.6}, "range_in_decades": 4.3, "H's_rate_over_D's": 2.1}, "250 °C": {"prefactor_THz": 160.0, "log10_of_the_rate_per_second": {"r²SCAN": -5.2, "HSE06": -5.7, "DD-PBE0": -5.9, "HISS": -8.3, "HSE06, relaxed": -5.8}, "range_in_decades": 3.1, "H's_rate_over_D's": 1.7}, "400 °C": {"prefactor_THz": 120.0, "log10_of_the_rate_per_second": {"r²SCAN": -1.0, "HSE06": -1.4, "DD-PBE0": -1.6, "HISS": -3.4, "HSE06, relaxed": -1.5}, "range_in_decades": 2.4, "H's_rate_over_D's": 1.5}}}]}], "note_on_the_runs": "A run of rough relaxations has up to four, with the time of all and the steps of the longest.", "run_times": ["rough r²SCAN relaxations of a search, in our DFT code, 9 runs (180 atoms): 380 to 800 s each on 8 vCPUs (AMD EPYC).", "rough r²SCAN bands, with their saddles and descents, in our DFT code, 31 runs (180 atoms): 304 to 2,078 s each on 8 vCPUs (AMD EPYC, Intel Xeon).", "r²SCAN saddle search and single point, in our DFT code, 3 runs (180 atoms): 195 to 291 s each on 8 vCPUs (AMD EPYC).", "single points in HSE06, DD-PBE0, HISS, with the search for lower states, in our DFT code, 6 runs (180 atoms): 39 to 41 s each on one H200.", "HSE06 saddle search and single point, in our DFT code, 3 runs (180 atoms): 29 to 34 s each on one H200.", "r²SCAN relaxation and single point, in our DFT code, 3 runs (180 atoms): 182 to 395 s each on 8 vCPUs (AMD EPYC).", "HSE06 relaxation and single point, in our DFT code, 3 runs (180 atoms): 22 to 23 s each on one H200.", "the whole cell's rough r²SCAN force constants, by finite differences, in our DFT code, 4 runs (180 atoms): 191 to 236 s each on one H200."]}